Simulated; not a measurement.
{"formula": "Y2Au15In2", "space_group": "R-3m", "property": "plasma frequency and Fermi velocity", "method": {"name": "r²SCAN", "program": "The DFT code and BoltzTraP2 26.3.1", "known_error": "In our tests on 28 metals, its plasma frequencies missed the measured ones by 13% in the median and were mostly too high, most of all in the magnets Fe and FeSn, at 1.7 and 2.6 times the measured."}, "notes": ["BoltzTraP2 interpolated the bands from 1243 irreducible k-points. The sums over the Fermi surface are at 300 K, without spin–orbit coupling. The plasma frequency is Drude's, unscreened. All electrons are taken to have one mean free path λ, which isn't calculated. Correlations that make electrons heavier are left out."], "caution": "The crystal's structure or ground state is in some doubt; see the notes after the results.", "values": {"plasma_frequency_eV": 4.34, "rms_fermi_velocity_1e5_m_per_s": 6.64, "resistivity_times_mean_free_path_1e-16_ohm_m2": 18.3, "lowest_plasma_frequency_eV": 4.14, "highest_plasma_frequency_eV": 4.44, "resistivity_times_mean_free_path_along_best_axis_1e-16_ohm_m2": 17.4, "resistivity_times_mean_free_path_along_worst_axis_1e-16_ohm_m2": 20.3}, "structure": {"cell": {"a": 9.363, "c": 14.981}, "sites": [["Y", "6c", 0, 0, 0.3428], ["Au", "9d", 0.5, 0, 0.5], ["Au", "18f", 0.2987, 0, 0], ["Au", "18h", 0.1796, 0.8204, 0.2011], ["In", "6c", 0, 0, 0.103]], "relaxed_in": "r²SCAN", "starting_structure": "a guess, made by putting other elements into a known structure and scaling its cell"}, "ground_state": {"method": "r²SCAN", "program": "dft", "energy_above_hull_meV_per_atom": 99, "magnetic_order": "none"}, "notes_on_the_results": {"notes": ["The plasma frequency is 4.44 eV in the ab plane and 4.14 along c, with a root mean square of 4.34. On their own k-mesh, these sums have 0.33 states per eV and atom at the Fermi level.", "The resistivity times λ is 17.4 × 10⁻¹⁶ Ω m² in the ab plane and 20.3 along c, with a harmonic mean of 18.3.", "The remaining notes are on the crystal's structure and ground state.", "The crystal's relaxation moved far from the starting structure."]}, "run_times": {"this_property": ["r²SCAN single point with band energies, 10 runs (19 atoms, 175 k-points): from 17 s (bands at 31 k-points) to 3.7 min (bands at 480 k-points) on 16 vCPUs (Intel Xeon), summing to 17 min.", "BoltzTraP2, band interpolation and Boltzmann transport, 5 runs (19 atoms, 6 bands): from 3 s (31 irreducible k-points) to 13 s (1,243 irreducible k-points) on 4 vCPUs (AMD EPYC), summing to 31 s.", "Together these used 4.4 vCPU-hours."]}}